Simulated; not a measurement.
{"formula": "RaCu2O2", "space_group": "I4_1/amd", "property": "band gap", "method": {"name": "HSE06, without phonons or spin–orbit coupling, but for the values that name the coupling", "program": "dft", "known_error": "In our tests on 80 compounds of Cu or Ag, HSE06 missed the measured gap by 0.35 eV on average, and was usually too narrow."}, "notes": ["The change that spin–orbit coupling makes to the gap is from HSE06 made self-consistent with it.", "The remaining notes are on the crystal's structure and ground state.", "Nearly all the compounds of Ra from which the hull is built are copies of like elements' compounds, so a missing competing phase is likelier than usual."], "values": {"band_gap_eV": 2.6, "gap_type": "direct", "valence_top_at": "Γ", "conduction_bottom_at": "Γ", "least_direct_gap_eV": 2.6, "band_gap_with_spin_orbit_eV": 2.57, "least_direct_gap_with_spin_orbit_eV": 2.57}, "structure": {"origin_choice": 2, "cell": {"a": 5.858, "c": 10.182}, "sites": [["Ra", "4a", 0, 0.75, 0.125], ["Cu", "8d", 0, 0, 0.5], ["O", "8e", 0, 0.25, 0.1431]], "relaxed_in": "r²SCAN", "starting_structure": "a guess, made by putting other elements into another crystal's structure, with its cell estimated from like compounds, by learned potentials and a fit to DFT's volumes"}, "ground_state": {"method": "r²SCAN", "program": "dft", "energy_above_hull_meV_per_atom": 0, "band_gap_eV": 1.64, "band_gap_with_spin_orbit_eV": 1.61, "magnetic_order": "none"}, "run_times": {"this_property": ["HSE06 single point with band energies (10 atoms, 75 k-points, bands at 4 k-points): 39 s on 16 vCPUs (Intel Xeon).", "HSE06 single point (10 atoms, 3×3×3 k-mesh): 14 s on 16 vCPUs (Intel Xeon).", "HSE06+SOC single point (10 atoms, 3×3×3 k-mesh): 92 s on 32 vCPUs (AMD EPYC).", "Together these used 63 vCPU-minutes."]}}